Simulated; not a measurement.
{"series": "Adsorption of the radicals CH3, NH2, OH and F on bare NiSi(010), in the setting Pnma, whose b is the shortest axis", "what_changes": "the element", "about": "These values are gathered from the members' own records, and the series may have further members that aren't given here. A pair of members is compared in the methods that have both. The methods disagree on it if two put it in opposite orders, each by more than any stated margin, and it's otherwise too close to tell if one is within that margin. Signs are counted likewise. A percentage is null where the mean size is within the margin. Agreement between methods doesn't show that they're right.", "quantities": [{"quantity": "adsorption energy, in eV", "methods_and_checks": ["Plane-wave PAW DFT, with one adsorbate in a periodic slab's cell. A learned potential proposed the poses, r²SCAN+rVV10 relaxed the best, and the other functionals took its lowest structure, which they relaxed again on metals and left as it was elsewhere, so another form may be lower in them. Each value is for the lowest structure found in which the adsorbate stays whole, counted from the clean slab and the free adsorbate, and is negative for binding. A member that reacted in every start, or in effect in its lowest structure, is missing. Reactions weren't searched for and no barrier was calculated, so a member with no remark on a lower product may be only metastable too. Members can also differ in their cell, as each one's coverage shows, and unlike surfaces in their slab's thickness and in how fully they're ended."], "members": [{"member": "NH2", "note": "0.9 per nm²; N bonded to the surface's Si at 1.71 Å; counted from a metastable form of the clean slab; its class is unchecked against measurements; its own record has a doubt", "r²SCAN+rVV10": -3.59, "rev-vdW-DF2": -3.56, "vdW-DF2": -3.07, "RPBE": -3.12}, {"member": "OH", "note": "0.9 per nm²; O bonded to the surface's Si at 1.65 Å; counted from a metastable form of the clean slab; its class is unchecked against measurements; its own record has a doubt", "r²SCAN+rVV10": -4.43, "rev-vdW-DF2": -4.39, "vdW-DF2": -3.95, "RPBE": -3.98}, {"member": "F", "note": "0.9 per nm²; F bonded to the surface's Si at 1.61 Å; counted from a metastable form of the clean slab; its class is unchecked against measurements; its own record has a doubt", "r²SCAN+rVV10": -5.57, "rev-vdW-DF2": -5.59, "vdW-DF2": -5.23, "RPBE": -5.21}], "agreement": {"margin": 0.05, "all methods": {"on_each_member's_sign": {"agree": 3, "disagree": 0}, "on_each_pair's_order": {"agree": 3, "disagree": 0}}, "rev-vdW-DF2 against r²SCAN+rVV10": {"on_each_member's_sign": {"agree": 3, "disagree": 0}, "on_each_pair's_order": {"agree": 3, "disagree": 0}, "mean_difference": 0.0167, "mean_absolute_difference_as_percent_of_the_mean_size": 0.7, "mean_absolute_difference_in_changes_between_members_as_percent_of_their_mean_size": 3.0}, "vdW-DF2 against r²SCAN+rVV10": {"on_each_member's_sign": {"agree": 3, "disagree": 0}, "on_each_pair's_order": {"agree": 3, "disagree": 0}, "mean_difference": 0.447, "mean_absolute_difference_as_percent_of_the_mean_size": 9.9, "mean_absolute_difference_in_changes_between_members_as_percent_of_their_mean_size": 9.1}, "RPBE against r²SCAN+rVV10": {"on_each_member's_sign": {"agree": 3, "disagree": 0}, "on_each_pair's_order": {"agree": 3, "disagree": 0}, "mean_difference": 0.427, "mean_absolute_difference_as_percent_of_the_mean_size": 9.4, "mean_absolute_difference_in_changes_between_members_as_percent_of_their_mean_size": 5.6}}}]}